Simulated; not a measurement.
{"film": "amorphous In–Ga–Zn oxide (In:Ga:Zn = 5:1:3)", "defect": "one H in an oxygen vacancy", "series": "Single H atoms in oxygen vacancies in amorphous In–Ga–Zn oxide (In:Ga:Zn = 5:1:3), from site to site", "method": "Plane-wave PAW DFT in our DFT code, at the one k-point (¼, ¼, ¼) and at the film's own fixed lattice. r²SCAN found the structures, with the middle of a smooth cutoff at 330 eV in the searches and then at 540 eV. HSE06, DD-PBE0 and HISS are single points at those structures, at 510 eV. DD-PBE0 has 1/ε∞ = 0.255 of exact exchange, by the film's calculated ε∞, and HISS is a double range-separated hybrid. An even number of electrons was relaxed without spin, and then tested for a lower magnetic state in r²SCAN, but in the hybrids only at saddles with a narrow gap. \"HSE06, relaxed\" is no single point, but has each structure converged again in HSE06. At each charge DFT relaxed starting structures about the site, and for a full shell that stayed there a learned potential proposed more. The lowest form at the site was taken, which needn't be the lowest in the cell. Where hops were searched, it then settled, step by step, into any lower minimum that it reaches with its electrons kept, either over less than 0.2 eV or, if that minimum is no hop away, by a way no higher than its lowest hop. Values are for the settled form unless they say otherwise. Only forms with the H on metal were searched, and a hydroxyl beside trapped electrons may lie lower. Further electrons count as the defect's if a metal within 4.2 Å of the H has a good share of them, so their trap may be a new bond beside it. Some starts at −1 moved metals or an O by 1 to 3 Å to make room for one, and how fast such a form arises is unknown. The learned potential followed up only the first round of those starts, and only where that gave a new or lower form. A hop moves an O or H by over 1.5 Å to another site, or changes what an H is bonded to. It keeps any trapped electrons at every minimum and saddle on its way, and in r²SCAN has a barrier back of at least 0.15 eV. Its barrier is r²SCAN's highest saddle over the start, with no zero-point energy or correction for images. Where it has several, those within 0.1 eV of that one were tested too, and some lower ones, as where its prefactor is large. Its rate adds the waiting time over any of them that lengthens the wait by a quarter or more in some method. An untested one may still be the slowest. A rate is along that one way, and counts no time in any minimum but the start. A hop's end may fall further. A single hop may be undone, so these aren't the activation energies of diffusion. Climbing-image nudged elastic bands (NEBs) ran towards the likeliest neighbouring minima. A saddle was sought at each hump, and any that converged was relaxed down both sides, until saddles, or NEBs with no hump, joined the two ends, or a few rounds had run. The lowest hops found are given, with each sort of end in turn. Rates are from harmonic transition-state theory with quantum modes and no thermal expansion, times Skodje and Truhlar's tunnelling factor for a parabolic barrier. A prefactor is one saddle's rate divided by exp(−barrier/kT), so it includes the zero-point energy, which the barrier leaves out. Every method's rate has r²SCAN's prefactor, in which any other mode within 15 cm⁻¹ of zero counts as 15. The modes are the whole cell's, at the lower cutoff. Structures and charges are r²SCAN's. In, Ga and Zn count as bonded to O within 2.65, 2.35 and 2.5 Å, and to H within 2.45, 2.2 and 2.25. A bond to O is broken or made if it passes that by 0.15 Å on both sides. Coordinates are in Å from the O, the vacant site, the H or the middle of two H.", "film's_making": "The film is modelled by 6 cubic, periodic and stoichiometric cells of 168 atoms, with no surface and no hydrogen of their own. A learned potential cooled each from a melt, at 10 K/ps from 1,900 to 700 K, at no pressure. 2 more of this film's cells were dropped for beginning to crystallise. r²SCAN relaxed the cells to zero pressure, though a cube keeps a shear stress of about 1 GPa, and aged them: it put a vacancy (neutral, and +2) or a proton at each O, or a hydride beside each metal atom, relaxed, undid that and relaxed again, and kept any form that was over 0.04 eV lower with no O–O or metal–metal bond. A wider search can still find lower ones. A sputtered or ALD film isn't made so, and its structure may differ.", "known_errors": "At 34 sites r²SCAN's search was repeated with twice the effort and another seed. Of their 50 lowest barriers, 37 stayed within 0.05 eV. The rest moved by a median of 24%, and three several-fold, mostly as the defect began in another form. At the full cutoff and with opposite finite differences, 12 hops' r²SCAN prefactors moved by 0.08 of a decade (root mean square; 20%), but the harmonic approximation itself wasn't tested. Converged again in cells eight times as large, in r²SCAN at the lower cutoff, 61 barriers moved by 0.10 eV (root mean square; 12% of their mean), and most where the defect rearranges the film widely. Nine more had saddles whose filled level lay over r²SCAN's conduction edge or within 0.3 eV of it, and at least four of those ionised. Even with their electrons kept at the defect, the nine fell by 25% on average (17% in HSE06 at those structures), and two by over 75%. At the same structures, 31 r²SCAN barriers differed in VASP by 0.05 eV (root mean square; 6%). Against the RPA at the same structures, 36 barriers of defects with H were on average 12% lower in r²SCAN, and 7 to 8% in HSE06 and DD-PBE0, while HISS's scattered by 12%. For 24 of bare vacancies, the root mean square difference was 5% in HSE06 and DD-PBE0, 10% in r²SCAN and 14% in HISS.", "lab_check": "We found no measured barrier or rate that is known to be this defect's, so these values are unchecked. Models of films' anneals and transistors' drift that were built on like calculations have missed their tests against measurements.", "cell": {"atoms": "In40 Ga8 Zn24 O96", "side_Å": 12.97, "film's_density_g/cm³": 6.31}, "site": "cell 5, site 89 (In2Zn2), an O that was chosen at random, apart from its cell's others", "charges": [{"charge": "+1", "start": {"vacant_O_site_in_the_perfect_film": {"its_metals_(and_how_many_O_each_has)": "Zn at 1.91 Å (4 O), Zn at 1.98 Å (4 O), In at 2.16 Å (5 O), In at 2.23 Å (6 O)", "Bader_charge_e": -1.29, "electron's_potential_energy_over_the_mean_at_O_eV": -0.59}, "hydrogen_is": "H on metal", "hydrogen": [{"nearest_O_Å": 2.48, "its_metals": "Zn at 1.63 Å (3 O), Zn at 1.73 Å (3 O)", "Bader_charge_e": -0.45}]}, "search": "36 relaxations at neighbouring places, 25 NEBs and 27 saddles", "hops": [{"hop": "H moves among the metals", "saddles_on_the_way": 3, "H_moves_Å": [2.75], "film's_change": {"furthest_move": "O by 1.89 Å", "move_over_0.5_Å": "7 O", "bonds_broken": "4 In–O and 1 Zn–O", "bonds_made": "3 In–O and 5 Zn–O"}, "saddle": {"its_unstable_mode_moves_most": "O", "hydrogen": [{"nearest_O_Å": 2.574, "its_metals": "Zn at 1.67 Å (3 O), In at 2.04 Å (5 O)", "Bader_charge_e": -0.45}], "moving_O's_metals": "Zn at 1.87 Å (4 O), In at 2.06 Å (5 O), In at 2.14 Å (5 O)", "atoms_within_3.5_Å_of_the_moving_O_xyz": "O 0.00 0.00 0.00; Zn -1.33 -0.08 -1.31; In 2.03 -0.24 0.21; In -0.48 0.81 1.93; H 0.23 2.41 0.88; Zn 0.06 2.68 -0.76; O 1.58 0.17 2.31; O -2.21 -0.51 1.71; O -0.67 -1.18 -2.83; O 2.46 -1.05 -1.84; In -1.73 -2.57 1.27; O -3.14 -0.81 -1.26; O 0.00 -2.24 2.68", "imaginary_wavenumber_cm⁻¹": 114}, "end": {"hydrogen_is": "H on metal", "hydrogen": [{"nearest_O_Å": 2.584, "its_metals": "In at 1.96 Å (5 O), In at 1.99 Å (5 O)", "Bader_charge_e": -0.48}]}, "end_over_the_start_eV": {"r²SCAN": -0.18, "HSE06": -0.25, "DD-PBE0": -0.25, "HISS": -0.28, "HSE06, relaxed": -0.24}, "barrier_eV": {"r²SCAN": 0.29, "HSE06": 0.28, "DD-PBE0": 0.27, "HISS": 0.27, "HSE06, relaxed": 0.29}, "barrier's_range_across_methods": {"eV": 0.02, "percent_of_their_mean": 8}, "zero-point_change_eV": -0.01, "rates": {"100 °C": {"prefactor_THz": 5.0, "log10_of_the_rate_per_second": {"r²SCAN": 8.8, "HSE06": 9.0, "DD-PBE0": 9.0, "HISS": 9.1, "HSE06, relaxed": 8.8}, "range_in_decades": 0.3, "H's_rate_over_D's": 1.1}, "250 °C": {"prefactor_THz": 4.8, "log10_of_the_rate_per_second": {"r²SCAN": 9.9, "HSE06": 10.0, "DD-PBE0": 10.0, "HISS": 10.1, "HSE06, relaxed": 9.9}, "range_in_decades": 0.2, "H's_rate_over_D's": 1.1}, "400 °C": {"prefactor_THz": 4.7, "log10_of_the_rate_per_second": {"r²SCAN": 10.5, "HSE06": 10.6, "DD-PBE0": 10.6, "HISS": 10.7, "HSE06, relaxed": 10.5}, "range_in_decades": 0.2, "H's_rate_over_D's": 1.1}}}, {"hop": "the O about the H rearrange", "saddles_on_the_way": 2, "H_moves_Å": [1.14], "film's_change": {"furthest_move": "O by 1.84 Å", "move_over_0.5_Å": "4 O", "bonds_broken": "2 In–O and 1 Zn–O", "bonds_made": "1 In–O and 4 Zn–O"}, "saddle": {"its_unstable_mode_moves_most": "O", "hydrogen": [{"nearest_O_Å": 2.341, "its_metals": "Zn at 1.65 Å (3 O), Zn at 1.73 Å (3 O)", "Bader_charge_e": -0.44}], "moving_O's_metals": "Zn at 1.91 Å (3 O), In at 2.03 Å (5 O), In at 2.09 Å (5 O)", "atoms_within_3.5_Å_of_the_moving_O_xyz": "O 0.00 0.00 0.00; Zn -1.42 -0.29 -1.25; In 1.98 -0.42 0.21; In -0.66 0.54 1.91; H -1.67 1.38 -0.90; O 1.39 -0.12 2.32; Zn -0.43 2.43 -1.19; O -2.42 -0.69 1.58; O 2.23 -1.24 -1.89; O -0.87 -1.29 -2.84; O 1.64 2.43 1.55; O 3.07 1.15 -0.66", "imaginary_wavenumber_cm⁻¹": 118}, "end": {"hydrogen_is": "H on metal", "hydrogen": [{"nearest_O_Å": 2.341, "its_metals": "Zn at 1.69 Å (4 O), Zn at 1.83 Å (4 O)", "Bader_charge_e": -0.47}]}, "end_over_the_start_eV": {"r²SCAN": 0.15, "HSE06": 0.09, "DD-PBE0": 0.1, "HISS": 0.25, "HSE06, relaxed": 0.09}, "barrier_eV": {"r²SCAN": 0.5, "HSE06": 0.55, "DD-PBE0": 0.56, "HISS": 0.73, "HSE06, relaxed": 0.56}, "barrier's_range_across_methods": {"eV": 0.22, "percent_of_their_mean": 39}, "zero-point_change_eV": -0.04, "rates": {"100 °C": {"prefactor_THz": 37.0, "log10_of_the_rate_per_second": {"r²SCAN": 6.8, "HSE06": 6.1, "DD-PBE0": 6.0, "HISS": 3.8, "HSE06, relaxed": 6.0}, "range_in_decades": 3.0, "H's_rate_over_D's": 0.9}, "250 °C": {"prefactor_THz": 34.0, "log10_of_the_rate_per_second": {"r²SCAN": 8.7, "HSE06": 8.2, "DD-PBE0": 8.1, "HISS": 6.5, "HSE06, relaxed": 8.2}, "range_in_decades": 2.2, "H's_rate_over_D's": 1.0}, "400 °C": {"prefactor_THz": 32.0, "log10_of_the_rate_per_second": {"r²SCAN": 9.8, "HSE06": 9.4, "DD-PBE0": 9.3, "HISS": 8.1, "HSE06, relaxed": 9.3}, "range_in_decades": 1.7, "H's_rate_over_D's": 1.0}}}, {"hop": "from H on metal to a hydroxyl", "saddles_on_the_way": 2, "H_moves_Å": [3.77], "film's_change": {"furthest_move": "O by 1.03 Å", "move_over_0.5_Å": "4 O", "bonds_broken": "3 In–O and 1 Zn–O", "bonds_made": "2 In–O and 3 Zn–O"}, "saddle": {"its_unstable_mode_moves_most": "H", "hydrogen": [{"nearest_O_Å": 1.299, "next_O_Å": 3.18, "between_those_O_Å": 3.19, "nearest_O's_metals": "In at 2.10 Å (5 O), Zn at 2.12 Å (4 O), In at 2.17 Å (5 O)", "Bader_charge_e": 0.03}], "atoms_within_3.5_Å_of_the_moving_H_xyz": "H 0.00 0.00 0.00; O 0.07 -1.16 0.59; Zn -0.03 1.63 -0.76; Zn -1.28 -0.79 -1.02; In -0.40 -0.19 2.47; In 2.17 -1.13 0.65; O -0.60 -1.95 -2.43; O -1.60 2.82 -0.45; O 0.15 1.77 -2.76; O 1.67 -0.76 2.76; O -1.72 1.51 2.41; O 1.96 1.78 2.02; O 3.30 0.42 -0.16; O 1.52 2.89 -0.70; O -2.22 -1.33 2.21; O 2.49 -1.94 -1.41; Ga -2.66 2.04 0.87", "imaginary_wavenumber_cm⁻¹": 1190}, "end": {"hydrogen_is": "a hydroxyl", "hydrogen": [{"nearest_O_Å": 0.974, "next_O_Å": 2.14, "between_those_O_Å": 3.07, "nearest_O's_metals": "In at 2.21 Å (5 O), Zn at 2.23 Å (4 O), In at 2.39 Å (5 O), In at 2.47 Å (6 O)", "Bader_charge_e": 0.59}], "trapped_electrons": {"of_the_highest_filled_level": "Zn with 3 O has 17% (and gains 0.58 e), Zn with 4 O has 10% (and gains 0.27 e), In with 4 O has 7% (and gains 0.28 e)", "closest_of_those_metals": "Zn–Zn at 2.72 Å, against 3.30 in the perfect film"}}, "end_over_the_start_eV": {"r²SCAN": -0.32, "HSE06": -0.48, "DD-PBE0": -0.47, "HISS": -0.32, "HSE06, relaxed": -0.47}, "barrier_eV": {"r²SCAN": 1.23, "HSE06": 1.41, "DD-PBE0": 1.44, "HISS": 1.87, "HSE06, relaxed": 1.43}, "barrier's_range_across_methods": {"eV": 0.64, "percent_of_their_mean": 43}, "zero-point_change_eV": -0.16, "rates": {"100 °C": {"prefactor_THz": 24000.0, "log10_of_the_rate_per_second": {"r²SCAN": -0.2, "HSE06": -2.7, "DD-PBE0": -3.1, "HISS": -8.9, "HSE06, relaxed": -2.9}, "range_in_decades": 8.7, "H's_rate_over_D's": 3.7}, "250 °C": {"prefactor_THz": 6100.0, "log10_of_the_rate_per_second": {"r²SCAN": 4.0, "HSE06": 2.2, "DD-PBE0": 1.9, "HISS": -2.2, "HSE06, relaxed": 2.0}, "range_in_decades": 6.2, "H's_rate_over_D's": 2.2}, "400 °C": {"prefactor_THz": 3500.0, "log10_of_the_rate_per_second": {"r²SCAN": 6.4, "HSE06": 5.0, "DD-PBE0": 4.8, "HISS": 1.5, "HSE06, relaxed": 4.9}, "range_in_decades": 4.8, "H's_rate_over_D's": 1.8}}, "notes": ["Its prefactor is unusually large, as the modes are much softer at the saddle. The harmonic rate may be too high, or another of its saddles may limit it."]}]}], "note_on_the_runs": "A run of rough relaxations has up to four, with the time of all and the steps of the longest.", "run_times": ["rough r²SCAN relaxations of a search, in our DFT code, 9 runs (168 atoms): 301 to 623 s each on 8 vCPUs (AMD EPYC).", "rough r²SCAN bands, with their saddles and descents, in our DFT code, 25 runs (168 atoms): 158 to 1,930 s each on 8 vCPUs (AMD EPYC).", "r²SCAN saddle search and single point, in our DFT code, 3 runs (168 atoms): 297 to 306 s each on 8 vCPUs (AMD EPYC).", "single points in HSE06, DD-PBE0, HISS, with the search for lower states, in our DFT code, 6 runs (168 atoms): 37 to 148 s each on one H200.", "HSE06 saddle search and single point, in our DFT code, 3 runs (168 atoms): 34 to 39 s each on one H200.", "r²SCAN relaxation and single point, in our DFT code, 3 runs (168 atoms): 222 to 305 s each on 8 vCPUs (AMD EPYC).", "HSE06 relaxation and single point, in our DFT code, 3 runs (168 atoms): 30 to 34 s each on one H200.", "the whole cell's rough r²SCAN force constants, by finite differences, in our DFT code, 4 runs (168 atoms): 179 to 440 s each on one H200.", "the whole cell's rough r²SCAN force constants, by finite differences, in our DFT code (168 atoms): 248 s on one H100.", "single points in r²SCAN, HSE06, DD-PBE0, HISS, with the search for lower states, in our DFT code, 2 runs (168 atoms): 45 to 70 s each on one H100."]}